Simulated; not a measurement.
{"title": "Electromigration through the bulk of Al3Nb: activation energies and diffusion coefficients", "crystal": {"formula": "Al3Nb", "structure": "D022", "space group": "I4/mmm (139)", "r²SCAN conventional cell's edges in Å, and its angles": [3.834, 3.834, 8.579, 90.0, 90.0, 90.0]}, "method": "Plane-wave PAW DFT in our DFT code, in a periodic cell of 108 sites, at the perfect crystal's lattice at 0 K, with no spin–orbit coupling or zero-point energy. The learned potential PET-MAD proposed the starting structures, and gives none of the values. Structures and vibrations are r²SCAN's, without spin, with 0.25 eV of Gaussian smearing and k-points about 0.24 Å⁻¹ apart. Energies are single points on an interpolated mesh that is three times as fine, extrapolated from 0.15 eV of smearing to none, each with a search for lower electronic and magnetic states at 0.39 Å⁻¹. PBEsol and RPBE take those structures, scaled to their own volumes of the crystal. The smooth cutoff's middle is 360 eV in r²SCAN and 360 eV in the others. Each energy is corrected to zero pressure, by r²SCAN's stress and bulk modulus. Saddles are from climbing-image elastic bands, and each carrier counts only the lowest routes that were found.", "lab_check": "This method missed its lab check. The main method differed from the measured values of 12 energies of vacancies' formation and migration by 12% on average; 5 elements' activation energies of self-diffusion by 3% on average; 5 elements' diffusion coefficients at high temperatures by a factor of 6.9 on average (all too low); 7 tracers' activation energies in compounds by 27% on average (5 too high); and 4 tracers' diffusion coefficients in compounds by a factor of 110 on average (all too low). Those are in Al, Co, Cu, Mo, MoSi2, Ni2Si, Ni3Al, NiAl, TiAl and W, and we found no firm value for Ru, Rh or Ir. Only the compounds' tracers were outside our limits. Compounds were taken as exactly stoichiometric, though a slight excess of one element can move their energies by more than these misses.", "our_tests": "In r²SCAN, in five or six crystals of high symmetry, cells of over twice the size moved 24 single defects' formation energies by 2% on average (0.13 eV at most), and 10 vacancies' barriers by 2% (0.08 eV). One of those cells' 9 searches for an interstitial missed its lowest form, by 0.2 eV. Denser k-points moved such energies by under 1% on average, and prefactors by up to threefold. A second search, on another potential, repeated 20 of 20 defects' barriers, and VASP's single points differed on 13 by under 1% on average (0.04 eV at most). A search can still miss a lower form or route. ", "about": "A current moves atoms by biasing their diffusion, and this gives that diffusion through the bulk, from the listed carriers alone. Their walks' count of parallel paths can be threefold off. A narrow line's surfaces and boundaries are usually faster. An activation energy is the slope of an Arrhenius plot at 300 °C, and includes the carrier's formation. An element's D is its drift speed under a unit force on its atoms, times kT. It counts only net transport. Cycles that swap like atoms add nothing to it, so a tracer can diffuse many times faster, with a lower activation energy. The faster element's drift first changes the composition, while a void needs whole formula units to leave, whose D is that with the composition kept. The divacancy has one vacancy of each element, and an antisite's vacancy is on the sites that the antisite has joined. Defects are dilute and in equilibrium, which a real film may be far from at 400 °C or less. All methods take their entropies from r²SCAN's classical harmonic vibrations, with any under 1.0 THz raised to that, and with an even thermal expansion to first order. Electrons' and spins' entropies are left out. A compound's formation energies are effective ones: the slope of the Arrhenius plot of a defect's number at 300 °C, at a fixed composition, which is about zero for the defect that holds an excess. An excess of either element is held in solution, though a real crystal may shed it as another phase. The temperatures stand for a working chip, an accelerated test and the hottest step in making its wiring, at zero pressure. The current's force isn't calculated here.", "by composition": {"stoichiometric": {"in the basal plane": {"each carrier's activation energy at its limiting saddle, eV": {"Al vacancy": {"r²SCAN": 3.13, "PBEsol": 2.88, "RPBE": 2.65}, "Nb vacancy": {"r²SCAN": 6.49, "PBEsol": 6.1, "RPBE": 5.8}, "Al antisite with a vacancy": {"r²SCAN": 9.5, "PBEsol": 8.79, "RPBE": 8.48}, "Nb antisite with a vacancy": {"r²SCAN": 5.04, "PBEsol": 4.7, "RPBE": 4.34}, "divacancy": {"r²SCAN": 6.36, "PBEsol": 6.05, "RPBE": 5.62}, "Al interstitial": {"r²SCAN": 4.96, "PBEsol": 4.87, "RPBE": 4.67}}, "Al": {"set mainly, in r²SCAN at 300 °C, by the": "Al vacancy", "activation energy, eV": {"r²SCAN": 3.13, "PBEsol": 2.88, "RPBE": 2.65, "spread": "0.48 eV, or 17% of their mean size"}, "r²SCAN prefactor, cm²/s": 0.09, "r²SCAN activation volume, in atoms' volumes": 1.01, "log10 of D, in cm²/s": {"100 °C": {"r²SCAN": -43.3, "PBEsol": -39.9, "RPBE": -36.8, "spread": 6.5}, "300 °C": {"r²SCAN": -28.5, "PBEsol": -26.3, "RPBE": -24.3, "spread": 4.2}, "400 °C": {"r²SCAN": -24.4, "PBEsol": -22.6, "RPBE": -20.9, "spread": 3.5}}}, "Nb": {"set mainly, in r²SCAN at 300 °C, by the": "Nb antisite with a vacancy", "activation energy, eV": {"r²SCAN": 5.04, "PBEsol": 4.7, "RPBE": 4.34, "spread": "0.69 eV, or 15% of their mean size"}, "r²SCAN prefactor, cm²/s": 0.6, "r²SCAN activation volume, in atoms' volumes": 1.6, "log10 of D, in cm²/s": {"100 °C": {"r²SCAN": -68.2, "PBEsol": -63.7, "RPBE": -58.9, "spread": 9.3}, "300 °C": {"r²SCAN": -44.5, "PBEsol": -41.6, "RPBE": -38.4, "spread": 6.1}, "400 °C": {"r²SCAN": -37.9, "PBEsol": -35.4, "RPBE": -32.7, "spread": 5.2}}}, "whole formula units": {"set mainly, in r²SCAN at 300 °C, by the": "Nb antisite with a vacancy", "activation energy, eV": {"r²SCAN": 5.04, "PBEsol": 4.7, "RPBE": 4.34, "spread": "0.69 eV, or 15% of their mean size"}, "r²SCAN prefactor, cm²/s": 2.0, "r²SCAN activation volume, in atoms' volumes": 1.6, "log10 of D, in cm²/s": {"100 °C": {"r²SCAN": -67.6, "PBEsol": -63.1, "RPBE": -58.3, "spread": 9.3}, "300 °C": {"r²SCAN": -43.9, "PBEsol": -41.0, "RPBE": -37.8, "spread": 6.1}, "400 °C": {"r²SCAN": -37.3, "PBEsol": -34.8, "RPBE": -32.1, "spread": 5.2}}}}, "along c": {"each carrier's activation energy at its limiting saddle, eV": {"Al vacancy": {"r²SCAN": 3.41, "PBEsol": 3.2, "RPBE": 2.92}, "Nb vacancy": "no route found", "Al antisite with a vacancy": {"r²SCAN": 10.47, "PBEsol": 9.77, "RPBE": 9.38}, "Nb antisite with a vacancy": {"r²SCAN": 5.27, "PBEsol": 4.96, "RPBE": 4.57}, "divacancy": {"r²SCAN": 7.27, "PBEsol": 6.89, "RPBE": 6.46}, "Al interstitial": {"r²SCAN": 5.47, "PBEsol": 5.4, "RPBE": 5.17}}, "Al": {"set mainly, in r²SCAN at 300 °C, by the": "Al vacancy", "activation energy, eV": {"r²SCAN": 3.41, "PBEsol": 3.2, "RPBE": 2.92, "spread": "0.49 eV, or 15% of their mean size"}, "r²SCAN prefactor, cm²/s": 0.2, "r²SCAN activation volume, in atoms' volumes": 1.12, "log10 of D, in cm²/s": {"100 °C": {"r²SCAN": -46.7, "PBEsol": -43.9, "RPBE": -40.2, "spread": 6.5}, "300 °C": {"r²SCAN": -30.7, "PBEsol": -28.9, "RPBE": -26.4, "spread": 4.3}, "400 °C": {"r²SCAN": -26.2, "PBEsol": -24.7, "RPBE": -22.6, "spread": 3.6}}}, "Nb": {"set mainly, in r²SCAN at 300 °C, by the": "Nb antisite with a vacancy", "activation energy, eV": {"r²SCAN": 5.26, "PBEsol": 4.95, "RPBE": 4.56, "spread": "0.70 eV, or 14% of their mean size"}, "r²SCAN prefactor, cm²/s": 2.0, "r²SCAN activation volume, in atoms' volumes": 1.65, "log10 of D, in cm²/s": {"100 °C": {"r²SCAN": -70.8, "PBEsol": -66.6, "RPBE": -61.3, "spread": 9.5}, "300 °C": {"r²SCAN": -46.0, "PBEsol": -43.3, "RPBE": -39.8, "spread": 6.2}, "400 °C": {"r²SCAN": -39.2, "PBEsol": -36.8, "RPBE": -33.9, "spread": 5.3}}}, "whole formula units": {"set mainly, in r²SCAN at 300 °C, by the": "Nb antisite with a vacancy", "activation energy, eV": {"r²SCAN": 5.26, "PBEsol": 4.95, "RPBE": 4.56, "spread": "0.70 eV, or 14% of their mean size"}, "r²SCAN prefactor, cm²/s": 6.0, "r²SCAN activation volume, in atoms' volumes": 1.65, "log10 of D, in cm²/s": {"100 °C": {"r²SCAN": -70.2, "PBEsol": -66.0, "RPBE": -60.7, "spread": 9.5}, "300 °C": {"r²SCAN": -45.4, "PBEsol": -42.7, "RPBE": -39.2, "spread": 6.2}, "400 °C": {"r²SCAN": -38.6, "PBEsol": -36.2, "RPBE": -33.3, "spread": 5.3}}}}}, "0.2 at.% more Al": {"in the basal plane": {"each carrier's activation energy at its limiting saddle, eV": {"Al vacancy": {"r²SCAN": 3.75, "PBEsol": 3.46, "RPBE": 3.19}, "Nb vacancy": {"r²SCAN": 4.62, "PBEsol": 4.36, "RPBE": 4.18}, "Al antisite with a vacancy": {"r²SCAN": 5.14, "PBEsol": 4.72, "RPBE": 4.69}, "Nb antisite with a vacancy": {"r²SCAN": 8.15, "PBEsol": 7.61, "RPBE": 7.05}, "divacancy": {"r²SCAN": 5.12, "PBEsol": 4.89, "RPBE": 4.54}, "Al interstitial": {"r²SCAN": 4.34, "PBEsol": 4.29, "RPBE": 4.13}}, "Al": {"set mainly, in r²SCAN at 300 °C, by the": "Al vacancy", "activation energy, eV": {"r²SCAN": 3.75, "PBEsol": 3.46, "RPBE": 3.19, "spread": "0.56 eV, or 16% of their mean size"}, "r²SCAN prefactor, cm²/s": 1.0, "r²SCAN activation volume, in atoms' volumes": 1.22, "log10 of D, in cm²/s": {"100 °C": {"r²SCAN": -50.6, "PBEsol": -46.7, "RPBE": -43.1, "spread": 7.5}, "300 °C": {"r²SCAN": -32.9, "PBEsol": -30.4, "RPBE": -28.0, "spread": 4.9}, "400 °C": {"r²SCAN": -28.0, "PBEsol": -25.8, "RPBE": -23.9, "spread": 4.1}}}, "Nb": {"set mainly, in r²SCAN at 300 °C, by the": "Nb vacancy", "activation energy, eV": {"r²SCAN": 4.62, "PBEsol": 4.36, "RPBE": 4.18, "spread": "0.44 eV, or 10% of their mean size"}, "r²SCAN prefactor, cm²/s": 0.01, "r²SCAN activation volume, in atoms' volumes": 0.21, "log10 of D, in cm²/s": {"100 °C": {"r²SCAN": -64.3, "PBEsol": -60.7, "RPBE": -58.2, "spread": 6.1}, "300 °C": {"r²SCAN": -42.5, "PBEsol": -40.2, "RPBE": -38.6, "spread": 3.9}, "400 °C": {"r²SCAN": -36.4, "PBEsol": -34.5, "RPBE": -33.1, "spread": 3.3}}}, "whole formula units": {"set mainly, in r²SCAN at 300 °C, by the": "Nb vacancy", "activation energy, eV": {"r²SCAN": 4.62, "PBEsol": 4.36, "RPBE": 4.18, "spread": "0.44 eV, or 10% of their mean size"}, "r²SCAN prefactor, cm²/s": 0.06, "r²SCAN activation volume, in atoms' volumes": 0.21, "log10 of D, in cm²/s": {"100 °C": {"r²SCAN": -63.6, "PBEsol": -60.1, "RPBE": -57.6, "spread": 6.0}, "300 °C": {"r²SCAN": -41.9, "PBEsol": -39.6, "RPBE": -38.0, "spread": 3.9}, "400 °C": {"r²SCAN": -35.8, "PBEsol": -33.9, "RPBE": -32.5, "spread": 3.3}}}}, "along c": {"each carrier's activation energy at its limiting saddle, eV": {"Al vacancy": {"r²SCAN": 4.03, "PBEsol": 3.78, "RPBE": 3.46}, "Nb vacancy": "no route found", "Al antisite with a vacancy": {"r²SCAN": 6.12, "PBEsol": 5.71, "RPBE": 5.6}, "Nb antisite with a vacancy": {"r²SCAN": 8.38, "PBEsol": 7.86, "RPBE": 7.28}, "divacancy": {"r²SCAN": 6.03, "PBEsol": 5.73, "RPBE": 5.38}, "Al interstitial": {"r²SCAN": 4.85, "PBEsol": 4.81, "RPBE": 4.63}}, "Al": {"set mainly, in r²SCAN at 300 °C, by the": "Al vacancy", "activation energy, eV": {"r²SCAN": 4.03, "PBEsol": 3.78, "RPBE": 3.46, "spread": "0.57 eV, or 15% of their mean size"}, "r²SCAN prefactor, cm²/s": 2.0, "r²SCAN activation volume, in atoms' volumes": 1.33, "log10 of D, in cm²/s": {"100 °C": {"r²SCAN": -54.1, "PBEsol": -50.7, "RPBE": -46.4, "spread": 7.7}, "300 °C": {"r²SCAN": -35.1, "PBEsol": -32.9, "RPBE": -30.1, "spread": 5.0}, "400 °C": {"r²SCAN": -29.8, "PBEsol": -28.0, "RPBE": -25.6, "spread": 4.2}}}, "Nb": {"set mainly, in r²SCAN at 300 °C, by the": "divacancy", "activation energy, eV": {"r²SCAN": 6.03, "PBEsol": 5.73, "RPBE": 5.38, "spread": "0.65 eV, or 11% of their mean size"}, "r²SCAN prefactor, cm²/s": 1.0, "r²SCAN activation volume, in atoms' volumes": 1.35, "log10 of D, in cm²/s": {"100 °C": {"r²SCAN": -81.3, "PBEsol": -77.3, "RPBE": -72.5, "spread": 8.8}, "300 °C": {"r²SCAN": -52.9, "PBEsol": -50.3, "RPBE": -47.2, "spread": 5.7}, "400 °C": {"r²SCAN": -45.0, "PBEsol": -42.8, "RPBE": -40.1, "spread": 4.9}}}, "whole formula units": {"set mainly, in r²SCAN at 300 °C, by the": "divacancy", "activation energy, eV": {"r²SCAN": 6.03, "PBEsol": 5.73, "RPBE": 5.38, "spread": "0.65 eV, or 11% of their mean size"}, "r²SCAN prefactor, cm²/s": 6.0, "r²SCAN activation volume, in atoms' volumes": 1.35, "log10 of D, in cm²/s": {"100 °C": {"r²SCAN": -80.7, "PBEsol": -76.7, "RPBE": -71.9, "spread": 8.8}, "300 °C": {"r²SCAN": -52.3, "PBEsol": -49.7, "RPBE": -46.6, "spread": 5.7}, "400 °C": {"r²SCAN": -44.4, "PBEsol": -42.2, "RPBE": -39.5, "spread": 4.9}}}}}, "0.2 at.% more Nb": {"in the basal plane": {"each carrier's activation energy at its limiting saddle, eV": {"Al vacancy": {"r²SCAN": 2.66, "PBEsol": 2.44, "RPBE": 2.24}, "Nb vacancy": {"r²SCAN": 7.89, "PBEsol": 7.41, "RPBE": 7.01}, "Al antisite with a vacancy": {"r²SCAN": 12.76, "PBEsol": 11.83, "RPBE": 11.31}, "Nb antisite with a vacancy": {"r²SCAN": 2.7, "PBEsol": 2.53, "RPBE": 2.32}, "divacancy": {"r²SCAN": 7.3, "PBEsol": 6.92, "RPBE": 6.44}, "Al interstitial": {"r²SCAN": 5.43, "PBEsol": 5.31, "RPBE": 5.08}}, "Al": {"set mainly, in r²SCAN at 300 °C, by the": "Al vacancy", "activation energy, eV": {"r²SCAN": 2.66, "PBEsol": 2.44, "RPBE": 2.24, "spread": "0.42 eV, or 17% of their mean size"}, "r²SCAN prefactor, cm²/s": 0.02, "r²SCAN activation volume, in atoms' volumes": 0.86, "log10 of D, in cm²/s": {"100 °C": {"r²SCAN": -37.8, "PBEsol": -34.8, "RPBE": -32.1, "spread": 5.7}, "300 °C": {"r²SCAN": -25.2, "PBEsol": -23.3, "RPBE": -21.6, "spread": 3.6}, "400 °C": {"r²SCAN": -21.7, "PBEsol": -20.1, "RPBE": -18.6, "spread": 3.1}}}, "Nb": {"set mainly, in r²SCAN at 300 °C, by the": "Nb antisite with a vacancy", "activation energy, eV": {"r²SCAN": 2.71, "PBEsol": 2.53, "RPBE": 2.32, "spread": "0.39 eV, or 15% of their mean size"}, "r²SCAN prefactor, cm²/s": 7e-05, "r²SCAN activation volume, in atoms' volumes": 0.81, "log10 of D, in cm²/s": {"100 °C": {"r²SCAN": -40.7, "PBEsol": -38.3, "RPBE": -35.5, "spread": 5.2}, "300 °C": {"r²SCAN": -28.0, "PBEsol": -26.4, "RPBE": -24.5, "spread": 3.5}, "400 °C": {"r²SCAN": -24.4, "PBEsol": -23.1, "RPBE": -21.5, "spread": 2.9}}}, "whole formula units": {"set mainly, in r²SCAN at 300 °C, by the": "Nb antisite with a vacancy", "activation energy, eV": {"r²SCAN": 2.7, "PBEsol": 2.53, "RPBE": 2.32, "spread": "0.39 eV, or 15% of their mean size"}, "r²SCAN prefactor, cm²/s": 0.0003, "r²SCAN activation volume, in atoms' volumes": 0.81, "log10 of D, in cm²/s": {"100 °C": {"r²SCAN": -40.1, "PBEsol": -37.7, "RPBE": -34.9, "spread": 5.2}, "300 °C": {"r²SCAN": -27.4, "PBEsol": -25.8, "RPBE": -23.9, "spread": 3.5}, "400 °C": {"r²SCAN": -23.8, "PBEsol": -22.5, "RPBE": -20.9, "spread": 2.9}}}}, "along c": {"each carrier's activation energy at its limiting saddle, eV": {"Al vacancy": {"r²SCAN": 2.94, "PBEsol": 2.76, "RPBE": 2.52}, "Nb vacancy": "no route found", "Al antisite with a vacancy": {"r²SCAN": 13.74, "PBEsol": 12.82, "RPBE": 12.22}, "Nb antisite with a vacancy": {"r²SCAN": 2.94, "PBEsol": 2.78, "RPBE": 2.55}, "divacancy": {"r²SCAN": 8.21, "PBEsol": 7.76, "RPBE": 7.27}, "Al interstitial": {"r²SCAN": 5.93, "PBEsol": 5.83, "RPBE": 5.58}}, "Al": {"set mainly, in r²SCAN at 300 °C, by the": "Al vacancy", "activation energy, eV": {"r²SCAN": 2.94, "PBEsol": 2.76, "RPBE": 2.52, "spread": "0.42 eV, or 15% of their mean size"}, "r²SCAN prefactor, cm²/s": 0.03, "r²SCAN activation volume, in atoms' volumes": 0.96, "log10 of D, in cm²/s": {"100 °C": {"r²SCAN": -41.2, "PBEsol": -38.8, "RPBE": -35.5, "spread": 5.7}, "300 °C": {"r²SCAN": -27.4, "PBEsol": -25.8, "RPBE": -23.7, "spread": 3.7}, "400 °C": {"r²SCAN": -23.5, "PBEsol": -22.2, "RPBE": -20.4, "spread": 3.1}}}, "Nb": {"set mainly, in r²SCAN at 300 °C, by the": "Nb antisite with a vacancy", "activation energy, eV": {"r²SCAN": 2.93, "PBEsol": 2.77, "RPBE": 2.53, "spread": "0.39 eV, or 14% of their mean size"}, "r²SCAN prefactor, cm²/s": 0.0002, "r²SCAN activation volume, in atoms' volumes": 0.86, "log10 of D, in cm²/s": {"100 °C": {"r²SCAN": -43.3, "PBEsol": -41.2, "RPBE": -37.9, "spread": 5.4}, "300 °C": {"r²SCAN": -29.5, "PBEsol": -28.1, "RPBE": -26.0, "spread": 3.5}, "400 °C": {"r²SCAN": -25.7, "PBEsol": -24.5, "RPBE": -22.7, "spread": 3.0}}}, "whole formula units": {"set mainly, in r²SCAN at 300 °C, by the": "Nb antisite with a vacancy", "activation energy, eV": {"r²SCAN": 2.93, "PBEsol": 2.77, "RPBE": 2.53, "spread": "0.40 eV, or 14% of their mean size"}, "r²SCAN prefactor, cm²/s": 0.0007, "r²SCAN activation volume, in atoms' volumes": 0.87, "log10 of D, in cm²/s": {"100 °C": {"r²SCAN": -42.7, "PBEsol": -40.6, "RPBE": -37.3, "spread": 5.4}, "300 °C": {"r²SCAN": -28.9, "PBEsol": -27.5, "RPBE": -25.4, "spread": 3.5}, "400 °C": {"r²SCAN": -25.1, "PBEsol": -23.9, "RPBE": -22.1, "spread": 3.0}}}}}}, "for reference, copper, calculated alike": {"set mainly, in r²SCAN at 300 °C, by the": "Cu vacancy", "activation energy, eV": {"r²SCAN": 1.96, "PBEsol": 2.07, "RPBE": 1.68, "spread": "0.39 eV, or 20% of their mean size"}, "r²SCAN prefactor, cm²/s": 0.05, "r²SCAN activation volume, in atoms' volumes": 0.83, "log10 of D, in cm²/s": {"100 °C": {"r²SCAN": -27.8, "PBEsol": -29.3, "RPBE": -24.1, "spread": 5.2}, "300 °C": {"r²SCAN": -18.6, "PBEsol": -19.5, "RPBE": -16.1, "spread": 3.4}, "400 °C": {"r²SCAN": -16.0, "PBEsol": -16.8, "RPBE": -13.9, "spread": 2.9}}}, "doubts": ["Some of these results are doubtful; see the notes after them."], "notes_on_the_results": {"doubts": ["It leaves out the Nb interstitial, which could be faster.", "For the Nb antisite with a vacancy: The search found other magnetic states, lower by up to 0.09 eV in r²SCAN. Their energies are used, but their structures weren't relaxed again. r²SCAN tends to overstate metals' magnetism."]}}